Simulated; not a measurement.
{"series": "Single impacts of Kr at 25 eV on Mo(110), with half a layer of O in threefold hollows (2×1), along the normal", "what_changes": "the aim", "about": "These values are gathered from the members' own records, and the series may have further members that aren't given here. A pair of members is compared in the methods that have both. The methods disagree on it if two put it in opposite orders, each by more than any stated margin, and it's otherwise too close to tell if one is within that margin. Signs are counted likewise. A percentage is null where the mean size is within the margin. Agreement between methods doesn't show that they're right.", "quantities": [{"quantity": "the share of its energy that the projectile takes away, in %", "methods_and_checks": ["Each value is from one trajectory of a neutral atom into a slab at rest, by Born–Oppenheimer dynamics in VASP in the functional that is named. It hasn't been checked against measurements. The periodic cells are small, which can change what leaves and the damage. Such cells were tested against much larger ones with Ar, on a learned potential. Where either cell lost an atom off its top, both lost as many in about 70%. The counts of broken bonds differed by 28% of their mean. Bonds are judged by distance."], "members": [{"member": "a point 0.1 Å from the highest Mo atom", "note": "In r²SCAN: The Kr is reflected, and keeps 3.21 eV (12.9% of its energy). Nothing else leaves within 393 fs. Once relaxed, atoms of the slab that have moved by over 1 Å: 1 O (it began 1.1 Å above the host's top). The furthest move is 2.53 Å. Bonds between its remaining atoms that are broken: 2 Mo–O. New ones: 2 Mo–O (2.05 to 2.06 Å).", "r²SCAN": 12.9}, {"member": "point 1 of an evenly scattered sequence", "note": "In r²SCAN: The Kr is reflected, and keeps 2.67 eV (10.7% of its energy). Nothing else leaves within 376 fs. No bond is left broken or new.", "r²SCAN": 10.7, "PBEsol": 9.4, "RPBE": 12.8}]}, {"quantity": "the projectile's greatest depth beneath the host's highest atom, in Å", "methods_and_checks": ["Each value is from one trajectory of a neutral atom into a slab at rest, by Born–Oppenheimer dynamics in VASP in the functional that is named. It hasn't been checked against measurements."], "members": [{"member": "a point 0.1 Å from the highest Mo atom", "r²SCAN": -1.51}, {"member": "point 1 of an evenly scattered sequence", "r²SCAN": -0.95, "PBEsol": -0.92, "RPBE": -0.95}]}, {"quantity": "the greatest kinetic energy of any of the slab's atoms, in eV", "methods_and_checks": ["Each value is from one trajectory of a neutral atom into a slab at rest, by Born–Oppenheimer dynamics in VASP in the functional that is named. It hasn't been checked against measurements."], "members": [{"member": "a point 0.1 Å from the highest Mo atom", "r²SCAN": 13.6}, {"member": "point 1 of an evenly scattered sequence", "r²SCAN": 9.65, "PBEsol": 9.85, "RPBE": 9.44}]}, {"quantity": "the potential energy at the step with the greatest force on the projectile, in eV", "methods_and_checks": ["Single points in VASP on structures from one r²SCAN trajectory for each member, counted from the slab at rest and the projectile far away. All the methods share those structures, and what an impact leaves is partly chance, so their agreement doesn't make a jump between members a trend. No such energy has been checked against a measurement."], "members": [{"member": "a point 0.1 Å from the highest Mo atom", "r²SCAN": 14.78, "r²SCAN+rVV10": 14.52, "PBEsol": 13.79, "RPBE": 15.53}, {"member": "point 1 of an evenly scattered sequence", "r²SCAN": 12.43, "r²SCAN+rVV10": 12.15, "PBEsol": 11.45, "RPBE": 13.11}], "agreement": {"margin": 0.2, "all methods": {"on_each_member's_sign": {"agree": 2, "disagree": 0}, "on_each_pair's_order": {"agree": 1, "disagree": 0}}, "r²SCAN+rVV10 against r²SCAN": {"on_each_member's_sign": {"agree": 2, "disagree": 0}, "on_each_pair's_order": {"agree": 1, "disagree": 0}, "mean_difference": -0.27, "mean_absolute_difference_as_percent_of_the_mean_size": 2.0, "mean_absolute_difference_in_changes_between_members_as_percent_of_their_mean_size": 0.9}, "PBEsol against r²SCAN": {"on_each_member's_sign": {"agree": 2, "disagree": 0}, "on_each_pair's_order": {"agree": 1, "disagree": 0}, "mean_difference": -0.985, "mean_absolute_difference_as_percent_of_the_mean_size": 7.2, "mean_absolute_difference_in_changes_between_members_as_percent_of_their_mean_size": 0.4}, "RPBE against r²SCAN": {"on_each_member's_sign": {"agree": 2, "disagree": 0}, "on_each_pair's_order": {"agree": 1, "disagree": 0}, "mean_difference": 0.715, "mean_absolute_difference_as_percent_of_the_mean_size": 5.3, "mean_absolute_difference_in_changes_between_members_as_percent_of_their_mean_size": 3.0}}}]}